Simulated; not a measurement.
{"material": "Fm-3m Rh(100) on I4/mmm Ba₃In₂O₆(001)", "family": "metals on semiconductors and insulators", "design": {"substrate": "Ba3In2O6", "film": "Rh", "fit": 1}, "method": "One abrupt interface between two stoichiometric slabs in vacuum, at 0 K, with the film strained to the substrate. Indices are on the axes of each space group's standard setting. Each crystal was relaxed beforehand in r²SCAN+rVV10 in VASP. The learned potential PET-MAD ranked its faces and endings, and with D3 chose the arrangement, and but for magnetic metals and some other magnets set the film's thinning and inner displacements and each slab's far face, which DFT holds as they are. r²SCAN+rVV10 in our DFT code (PAW, 480 eV, dipole correction) relaxed up to 6 Å on each side of the interface, and the same atoms of each slab alone, for up to three pairs of endings. The values are those of the pair with the highest work of separation less the cost of its two cuts, which is the potential's less what the bare slabs gain in DFT. Band edges are those of the unstrained bulk crystals in HSE06, plus any spin–orbit shift from r²SCAN in VASP, lined up by the atoms' potentials in each slab's middle, and followed to the interface along any field there.", "check_against_measurements": {"summary": "The barriers were compared with published measurements on 249 pairs, whatever face was measured and with a pair's two barriers related by its measured gap, and were 0.45 eV off for electrons and 0.53 for holes (root mean square), with the largest misses on wide gaps. Their differences between two substrates under one metal beat predicting none, though for electrons only narrowly without the gaps of over 5 eV, but those between two metals on one substrate didn't: they were 0.44 eV off against 0.38, though 70% of those measured at 0.2 eV or more had the right sign. The works were compared with those of 62 pairs, mostly from liquid drops on ceramics or glass and then raised by 28% (the median by which the solid metals' calculated surface energies exceed their liquids' measured surface tensions), and were 0.76 J/m² too high on average, most of all on nitrides, SiC and diamond, and their differences were worse than predicting none (1.04 against 0.54 J/m²). The dipole is unchecked. Where two metals' barriers were calculated to differ by 0.65 eV or more, the measured difference was typically a third of that, so a ranking of metals is the calculation's, and may not hold in real contacts. The 25 electron barriers that were calculated at 0.6 eV or less, with 1.5 eV or more for holes, were 0.5 eV too low on average. About a fifth of the library was added after this comparison: most of its magnets, ordered alloys and semimetals, every crystal of over 24 atoms, and those with Pr, Nd or a noble gas. Eleven electron barriers with those metals, seven of them Cr's, were then 0.77 eV off, or 0.43 without Cr on BN, which was 2.2 eV too low. Three more were stopped unfinished.", "properties": {"electron barrier": {"bar": "missed, with an error in a change of substrate of 0.63 eV, against a bar of 0.40 and 1.31 for predicting no change", "least_change_taken_as_resolved": "0.65 eV"}, "hole barrier": {"bar": "missed, with an error in a change of substrate of 0.80 eV, against a bar of 0.40 and 1.71 for predicting no change", "least_change_taken_as_resolved": "0.8 eV"}}, "failed": {"a barrier's change between two metals on one substrate": "an error of 0.44 eV, against a bar of 0.40 and 0.38 for predicting no change", "work of separation": "an error in a change of 1.04 J/m², against a bar of 0.45 and 0.54 for predicting no change"}}, "known_limit": "Against measurements of liquid metals on crystals with a gap, this method's works of separation did worse than predicting no change. They are those of ideal, clean faces, and can be many times the measured ones, above all on diamond, SiC and nitrides. Our DFT code often warns that a k-mesh, which is shifted off Γ, lacks the crystal's symmetry. For 107 bulk crystals with that warning, the HSE06 gaps were within 0.1 eV of VASP's. Its effect on the slabs is untested.", "warnings": ["Nothing tests how far the two crystals would react in time, or whether this interface could be grown. Other faces, endings or oxygen contents can give very different values."], "caution": "Some of these results are doubtful; see the notes after them.", "substrate": {"formula": "Ba3In2O6", "space_group": "I4/mmm", "lattice_lengths_A": [4.193, 4.193, 21.545], "face": "(001)", "cells_in_the_ending": 1, "outer_planes_before_relaxing": "O, Ba at 0.3 Å, In at 2.1 Å, O₂ at 2.5 Å", "on_the_relaxed_bare_face": "each element's outermost atom lies at a depth of 0.0 Å for O, 0.3 Å for Ba and 2.0 Å for In", "hse06_gap_eV": 2.12, "r2scan_rvv10_gap_without_spin_orbit_coupling_eV": 1.33, "spin_orbit_coupling_included": true, "bare_ionisation_energy_eV": 5.0, "bare_electron_affinity_eV": 2.88}, "film": {"formula": "Rh", "space_group": "Fm-3m", "lattice_lengths_A": [3.795, 3.795, 3.795], "face": "(100)", "cells_in_the_ending": 1, "outer_planes_before_relaxing": "Rh, Rh at 1.9 Å", "note": "The lattice lengths are the unstrained crystal's, and the bare levels the strained film's.", "bare_work_function_eV": 5.18}, "fit": "5 cells of Rh(100) on 2 of Ba₃In₂O₆(001), with [031] along [1-10], in 35.2 Å² and 101 atoms; the film is strained by −1.2% and −1.2% in the plane and +1.1% along its normal", "values": {"electron_barrier_eV": -0.12, "hole_barrier_eV": 2.23, "work_of_separation_J_per_m2": 1.26, "shortest_distance_across_A": 2.14, "interface_dipole_eV": 2.41}, "standard_errors": {"electron_barrier_eV": 0.2, "hole_barrier_eV": 0.2, "interface_dipole_eV": 0.2}, "definitions": {"electron_barrier_eV": "The substrate's conduction edge less the Fermi level.", "hole_barrier_eV": "The Fermi level less the substrate's valence edge.", "work_of_separation_J_per_m2": "The energy to part the interface into two relaxed slabs, with the film still strained.", "shortest_distance_across_A": "The shortest distance between an atom of the substrate and one of the film.", "interface_dipole_eV": "How far joining raises the film's levels against the substrate's, from where a common vacuum level puts them.", "standard_errors": "Rough allowances for tied endings, a field in a slab, charge in r²SCAN's bands or a semimetal's gap on the k-mesh. They aren't statistical, and leave out the method's own error."}, "search": ["the learned potential PET-MAD, with D3's dispersion, relaxed 32 placings, and has a work of separation of 1.35 J/m² for this one", "Ba₃In₂O₆ ends, before relaxing and in one cell of its face, in O, Ba at 0.3 Å, In at 2.1 Å, O₂ at 2.5 Å"], "other_endings": [], "bonding": "shortest distance across 2.14 Å (Rh–O, the film's atom first); contacts within 1.17 times their covalent radii and 0.7 Å of both atoms' shortest: Rh–O 5.7 per nm² at 2.14 Å, Rh–Ba 11.4 per nm² at 2.97–3.47 Å", "structure": {"cell_A": [[4.193, 4.193, 0.0], [-4.193, 4.193, 0.0], [0.0, 0.0, 57.6]], "symbols": "O Ba In O O Ba O O In Ba O O Ba In O O Ba O O In Ba O O Ba In O O Ba O O In Ba O O Ba In O O Ba O O In Ba O O Ba In O O Ba O O In Ba O O Ba In O O Ba O O In Ba O Rh Rh Rh Rh Rh Rh Rh Rh Rh Rh Rh Rh Rh Rh Rh Rh Rh Rh Rh Rh Rh Rh Rh Rh Rh Rh Rh Rh Rh Rh Rh Rh Rh Rh Rh", "substrate_atoms": 66, "positions_from_the_learned_potential_A": [[2.09, 2.1, 6.96], [0.0, 8.38, 7.28], [2.1, 2.1, 9.01], [-2.1, 4.19, 9.42], [-0.0, 2.1, 9.41], [-0.0, 8.38, 11.22], [-2.1, 4.19, 13.04], [0.0, 2.1, 13.04], [2.1, 2.1, 13.43], [0.0, 0.0, 15.18], [2.1, 2.1, 15.51], [0.0, 0.0, 17.72], [2.1, 2.1, 18.06], [4.19, 4.19, 19.8], [0.0, 2.1, 20.2], [-2.1, 4.19, 20.2], [2.1, 2.1, 22.0], [0.0, 2.1, 23.81], [-2.1, 4.19, 23.81], [0.0, 0.0, 24.2], [2.1, 2.1, 25.95], [4.19, 4.19, 26.29], [2.1, 2.1, 28.49], [0.0, 0.0, 28.83], [2.1, 2.1, 30.58], [-2.1, 4.19, 30.97], [0.0, 2.1, 30.97], [4.19, 4.19, 32.73], [-2.1, 4.19, 34.49], [-0.0, 2.1, 34.69], [-2.08, 6.27, 34.97], [0.03, 0.04, 36.63], [-1.99, 5.94, 37.07], [-2.1, 2.1, 6.96], [0.0, 4.19, 7.28], [-2.1, 2.1, 9.01], [2.1, 4.19, 9.42], [-0.0, 6.29, 9.41], [-0.0, 4.19, 11.22], [2.1, 4.19, 13.04], [0.0, 6.29, 13.04], [-2.1, 2.1, 13.43], [0.0, 4.19, 15.18], [2.1, 6.29, 15.51], [0.0, 4.19, 17.72], [2.1, 6.29, 18.06], [-0.0, 4.19, 19.8], [0.0, 6.29, 20.2], [2.1, 4.19, 20.2], [2.1, 6.29, 22.0], [0.0, 6.29, 23.81], [2.1, 4.19, 23.81], [0.0, 4.19, 24.2], [2.1, 6.29, 25.95], [-0.0, 4.19, 26.29], [-2.1, 2.1, 28.49], [0.0, 4.19, 28.83], [2.1, 6.29, 30.58], [2.1, 4.19, 30.97], [0.0, 6.29, 30.97], [0.0, 4.19, 32.73], [2.09, 4.19, 34.74], [-0.0, 6.29, 34.57], [-2.12, 2.12, 34.98], [-0.03, 4.15, 36.63], [-2.21, 2.43, 37.08], [3.34, 3.77, 50.64], [2.5, 5.45, 48.81], [-2.53, 2.94, 46.9], [2.5, 5.45, 44.99], [-2.54, 2.94, 43.08], [2.51, 5.48, 41.21], [-2.5, 2.85, 39.12], [-2.53, 2.94, 50.64], [-3.37, 4.61, 48.81], [-0.02, 2.1, 46.9], [-3.37, 4.62, 44.99], [-0.02, 2.1, 43.08], [-3.33, 4.58, 41.11], [-0.02, 2.1, 39.39], [-1.69, 5.45, 50.64], [1.66, 2.94, 48.81], [0.82, 4.62, 46.9], [1.66, 2.94, 44.99], [0.81, 4.61, 43.06], [1.65, 2.9, 41.21], [0.85, 4.59, 39.41], [0.82, 4.61, 50.64], [-0.02, 6.29, 48.81], [3.34, 3.78, 46.9], [-0.02, 6.29, 44.99], [3.34, 3.78, 43.06], [-0.02, 6.29, 41.15], [3.31, 3.79, 39.41], [-0.01, 2.1, 50.64], [-0.86, 3.77, 48.81], [-1.69, 5.45, 46.9], [-0.86, 3.78, 44.99], [-1.69, 5.45, 43.08], [-0.9, 3.81, 41.12], [-1.73, 5.53, 39.12]], "relaxed_positions_A": [[2.09, 2.1, 6.96], [0.0, 8.38, 7.28], [2.1, 2.1, 9.01], [-2.1, 4.19, 9.42], [-0.0, 2.1, 9.41], [-0.0, 8.38, 11.22], [-2.1, 4.19, 13.04], [0.0, 2.1, 13.04], [2.1, 2.1, 13.43], [0.0, 0.0, 15.18], [2.1, 2.1, 15.51], [0.0, 0.0, 17.72], [2.1, 2.1, 18.06], [4.19, 4.19, 19.8], [0.0, 2.1, 20.2], [-2.1, 4.19, 20.2], [2.1, 2.1, 22.0], [0.0, 2.1, 23.81], [-2.1, 4.19, 23.81], [0.0, 0.0, 24.2], [2.1, 2.1, 25.95], [4.19, 4.19, 26.29], [2.1, 2.1, 28.49], [0.0, 0.0, 28.83], [2.1, 2.1, 30.58], [-2.1, 4.19, 30.97], [0.0, 2.1, 30.97], [4.18, 4.2, 32.74], [-2.1, 4.19, 34.46], [-0.0, 2.1, 34.67], [-2.08, 6.26, 34.96], [0.02, 0.03, 36.62], [-1.98, 5.94, 37.06], [-2.1, 2.1, 6.96], [0.0, 4.19, 7.28], [-2.1, 2.1, 9.01], [2.1, 4.19, 9.42], [-0.0, 6.29, 9.41], [-0.0, 4.19, 11.22], [2.1, 4.19, 13.04], [0.0, 6.29, 13.04], [-2.1, 2.1, 13.43], [0.0, 4.19, 15.18], [2.1, 6.29, 15.51], [0.0, 4.19, 17.72], [2.1, 6.29, 18.06], [0.0, 4.19, 19.8], [0.0, 6.29, 20.2], [2.1, 4.19, 20.2], [2.1, 6.29, 22.0], [0.0, 6.29, 23.81], [2.1, 4.19, 23.81], [0.0, 4.19, 24.2], [2.1, 6.29, 25.95], [0.0, 4.19, 26.29], [-2.1, 2.1, 28.49], [0.0, 4.19, 28.83], [2.1, 6.29, 30.58], [2.1, 4.19, 30.97], [0.0, 6.29, 30.97], [0.0, 4.19, 32.74], [2.09, 4.19, 34.72], [-0.0, 6.29, 34.54], [-2.12, 2.12, 34.97], [-0.03, 4.16, 36.62], [-2.22, 2.44, 37.06], [3.34, 3.77, 50.67], [2.5, 5.45, 48.84], [-2.53, 2.93, 46.93], [2.5, 5.45, 45.02], [-2.53, 2.94, 43.1], [2.51, 5.47, 41.23], [-2.49, 2.85, 39.14], [-2.53, 2.93, 50.67], [-3.37, 4.61, 48.84], [-0.01, 2.1, 46.93], [-3.37, 4.61, 45.02], [-0.01, 2.1, 43.1], [-3.33, 4.59, 41.15], [-0.01, 2.1, 39.41], [-1.69, 5.45, 50.67], [1.66, 2.93, 48.84], [0.83, 4.61, 46.93], [1.66, 2.93, 45.02], [0.82, 4.61, 43.1], [1.66, 2.92, 41.23], [0.84, 4.61, 39.43], [0.83, 4.61, 50.67], [-0.01, 6.29, 48.84], [3.34, 3.77, 46.93], [-0.01, 6.29, 45.02], [3.35, 3.77, 43.1], [-0.01, 6.29, 41.19], [3.33, 3.78, 39.43], [-0.01, 2.09, 50.67], [-0.85, 3.77, 48.84], [-1.69, 5.45, 46.93], [-0.85, 3.77, 45.02], [-1.69, 5.44, 43.1], [-0.89, 3.79, 41.15], [-1.73, 5.54, 39.14]], "largest_force_eV_per_A": 0.023}, "notes_on_the_results": {"warnings": ["The Fermi level has reached r²SCAN's own conduction band, whose carriers hold it back, so the barriers are less sure. The edges are read just behind the relaxed atoms.", "A negative barrier's size isn't reliable, since the edges were corrected after the charge had settled, and the k-mesh misses the band's extremum. It means that there is little or no barrier, and that the other is about the gap."]}, "run_times": ["structure search with the learned potential PET-MAD and D3 (101 atoms): 259 s on 16 vCPUs (AMD EPYC).", "r²SCAN+rVV10 potentials and edges of a bulk crystal in our DFT code (11 atoms): 12 s on 16 vCPUs (AMD EPYC).", "HSE06 band edges of a bulk crystal in our DFT code (11 atoms): 8 s on 16 vCPUs (AMD EPYC).", "r²SCAN+rVV10 relaxation of a slab in our DFT code, 3 runs (35 to 101 atoms): 18 to 729 s each on 16 vCPUs (AMD EPYC, Intel Xeon).", "r²SCAN+rVV10 single point of a slab in our DFT code, 3 runs (35 to 101 atoms): 96 to 306 s each on 16 vCPUs (AMD EPYC, Intel Xeon)."]}